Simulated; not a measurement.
{"formula": "Y6Pd13Al4", "space_group": "Im-3m", "property": "orbital make-up of the electronic states", "method": {"name": "r²SCAN, with Löwdin's projections of the states", "program": "our DFT code", "known_error": "In our tests on 61 crystals, our DFT code and VASP agreed within 0.05 eV on a centre and 1 point on a share nine times in ten, but another choice of orbitals often changes a share by 10 to 60% of itself, and typically moves a centre by 0.1 eV, or by 0.3 for an early metal's d and 0.7 for a metal's p."}, "notes": ["Our DFT code projects the states on free atoms' orbitals, made orthogonal by Löwdin's method, and our own script averages over energy, so counts and shares are approximate.", "A shell's centre is the mean energy of the middle 80% of its filled states, over all its element's atoms, and its marks are the means around their 10% and 90% points. Its count includes its share of the bonds, so a formally empty shell has one too.", "Energies are from the Fermi level, and states are counted down to −12 eV, or −17 for Y 4d and Al 3p. A shell may have gaps between its marks, so its centre is a mean and needn't be a level. Weight in a distant band can pull a mark far out, and the centre too.", "Densities of states are of both spins, and are converged to about 5%, except beside narrow peaks and in dips. Those at the Fermi level are averaged over about 0.1 eV, so beside a steep edge they take in its tail.", "The rest of the states lies in shells that aren't named, such as most elements' outer s, or in no orbital, as between the atoms. Most metals' empty p shells aren't projected on, so their neighbours' counts and shares take in part of that weight.", "The d shell of Y is wide enough to take in part of the neighbours' states, so its weight in the filled states and at the Fermi level can be too high."], "structure": {"cell": {"a": 9.478}, "sites": [["Y", "12e", 0.3007, 0, 0], ["Pd", "2a", 0, 0, 0], ["Pd", "24h", 0, 0.3241, 0.3241], ["Al", "8c", 0.25, 0.25, 0.25]], "relaxed_in": "r²SCAN", "starting_structure": "a guess, made by putting other elements into another crystal's structure, and relaxing or resizing it with learned potentials"}, "values": {"filled_shells": {"Y 4d": {"electrons_per_atom": 1.9, "centre_eV": -2.75, "lower_mark_eV": -5.3, "upper_mark_eV": -0.4}, "Pd 4d": {"electrons_per_atom": 9.3, "centre_eV": -3.57, "lower_mark_eV": -5.0, "upper_mark_eV": -2.1}, "Al 3p": {"electrons_per_atom": 2.1, "centre_eV": -3.37, "lower_mark_eV": -5.5, "upper_mark_eV": -0.6}}, "states_at_the_fermi_level_per_eV_per_atom": 0.35, "mean_states_per_eV_per_atom_in_ranges_from_the_fermi_level": {"−1.5 to 0 eV": 0.35, "−0.3 to 0 eV": 0.33, "0 to 0.3 eV": 0.52, "0 to 1.5 eV": 0.59}, "shares_at_the_fermi_level_percent": {"Y 4d": 38, "Al 3p": 23, "Pd 4d": 19, "the rest": 20}, "states_at_the_fermi_level_per_eV_per_atom_of_its_element": {"Y 4d": 0.51, "Pd 4d": 0.12, "Al 3p": 0.47}}, "ground_state": {"method": "r²SCAN", "program": "our DFT code", "energy_above_hull_meV_per_atom": 0, "magnetic_order": "none"}, "notes_on_the_results": {"notes": ["Within 1.5 eV of the Fermi level the density of states, per eV and atom and averaged over about 0.1 eV, is highest (0.97) at +0.60 eV. It stays above half of that from +0.08 to +1.03 eV. Within 1.5 eV of the Fermi level it is lowest (0.24) at +1.25 eV."]}, "run_times": {"this_property": ["Our DFT code, r²SCAN single point with density of states (23 atoms, 6×6×6 k-mesh, 10×10×10 k-mesh for the density of states): 50 s on 16 vCPUs (Intel Xeon)."]}}